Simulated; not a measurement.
{"formula": "Rb6InP3", "space_group": "P1", "property": "effective masses", "method": {"name": "r²SCAN+rVV10 without spin–orbit coupling or phonons, as the bare bands' conductivity masses, averaged over each edge's carriers at 300 K", "program": "The DFT code and BoltzTraP2 26.3.1", "known_error": "We have no test on bands as narrow as its holes', whose masses depend strongly on the functional, and whose real carriers often hop as small polarons, while in our tests the electrons' masses of 12 semiconductors were 8% off HSE06's."}, "notes": ["A carrier's mass is the harmonic mean over directions.", "The distance to the next band is the least at one k-point, among the states within 0.1 eV of the edge.", "A density-of-states mass gives the effective density of states at 300 K, and can lie under the conductivity mass where a band isn't parabolic.", "Coordinates of k are in the reciprocal axes of the conventional cell."], "caution": "The crystal's structure or ground state is in some doubt; see the notes after the results.", "structure": {"cell": {"a": 9.185, "b": 9.174, "c": 10.258, "alpha": 73.08, "beta": 81.73, "gamma": 60.11}, "sites": [["Rb", "1a", 0, 0, 0], ["Rb", "1a", 0.0067, 0.2088, 0.2769], ["Rb", "1a", 0.2476, 0.6132, 0.2791], ["Rb", "1a", 0.2873, 0.3713, 0.0117], ["Rb", "1a", 0.3072, 0.1244, 0.7317], ["Rb", "1a", 0.3743, 0.83, 0.4753], ["Rb", "1a", 0.4122, 0.6839, 0.8311], ["Rb", "1a", 0.6195, 0.2735, 0.5053], ["Rb", "1a", 0.6517, 0.9869, 0.273], ["Rb", "1a", 0.6734, 1.0103, 0.8848], ["Rb", "1a", 0.8965, 0.4756, 0.8638], ["Rb", "1a", 0.9328, 0.5002, 0.4964], ["In", "1a", 0.6325, 0.6505, 0.1352], ["In", "1a", 0.9788, 0.8179, 0.6335], ["P", "1a", 0.0062, 0.0733, 0.6483], ["P", "1a", 0.2402, 0.5285, 0.6434], ["P", "1a", 0.3618, 0.9396, 0.1096], ["P", "1a", 0.6287, 0.3777, 0.1259], ["P", "1a", 0.6861, 0.8498, 0.6221], ["P", "1a", 0.9134, 0.6399, 0.1398]], "relaxed_in": "r²SCAN+rVV10", "starting_structure": "a guess, made by putting other elements into another crystal's structure, and relaxing or resizing it with learned potentials"}, "values": {"electron_mass_mₑ": 0.25, "electron_masses_by_direction_mₑ": {"at 4° from [1−10]": 0.22, "at 3° from [110]": 0.23, "at 3° from the normal to the ab plane": 0.35}, "electron_density_of_states_mass_mₑ": 0.25, "effective_density_of_conduction_states_at_300_K_per_cm3": 3.1e+18, "conduction_bottom_at": "Γ", "distance_to_the_next_conduction_band_eV": 0.54, "hole_mass_mₑ": 12, "hole_masses_by_direction_mₑ": {"at 8° from b": 8.5, "at 9° from the normal to the bc plane": 12, "at 6° from the normal to the ab plane": 19}, "hole_density_of_states_mass_mₑ": 8.9, "effective_density_of_valence_states_at_300_K_per_cm3": 6.6e+20, "valence_top_at": "zone-boundary point k = (0, 0.5, 0.5)", "distance_to_the_next_valence_band_eV": 0.0}, "ground_state": {"method": "r²SCAN+rVV10", "program": "dft", "energy_above_hull_meV_per_atom": 0, "magnetic_order": "none"}, "notes_on_the_results": {"notes": ["The remaining notes are on the crystal's structure and ground state.", "At its size, the gap in r²SCAN+rVV10 is typically 20 to 40% too narrow, by our tests, and can be under half the real one."]}, "run_times": {"this_property": ["r²SCAN+rVV10 single point with band energies, 6 runs (20 atoms, 48 k-points): from 51 s (bands at 51 k-points) to 2.6 min (bands at 320 k-points) on 16 vCPUs (Intel Xeon), summing to 11 min.", "BoltzTraP2, band interpolation and Boltzmann transport (20 atoms, 11 bands, 654 irreducible k-points): 29 s on 4 vCPUs (AMD EPYC).", "Together these used 2.9 vCPU-hours."]}}